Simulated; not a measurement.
{"formula": "LaPd4Cu", "space_group": "Cmmm", "property": "orbital make-up of the electronic states", "method": {"name": "r²SCAN, with Löwdin's projections of the states", "program": "our DFT code", "known_error": "In our tests on 61 crystals, our DFT code and VASP agreed within 0.05 eV on a centre and 1 point on a share nine times in ten, but another choice of orbitals often changes a share by 10 to 60% of itself, and typically moves a centre by 0.1 eV, or by 0.3 for an early metal's d and 0.7 for a metal's p."}, "notes": ["Our DFT code projects the states on free atoms' orbitals, made orthogonal by Löwdin's method, and our own script averages over energy, so counts and shares are approximate.", "A shell's centre is the mean energy of the middle 80% of its filled states, over all its element's atoms, and its marks are the means around their 10% and 90% points. Its count includes its share of the bonds, so a formally empty shell has one too.", "Energies are from the Fermi level, and states are counted down to −12 eV, or −17 for La 5d. A shell may have gaps between its marks, so its centre is a mean and needn't be a level. Weight in a distant band can pull a mark far out, and the centre too.", "Densities of states are of both spins, and are converged to about 5%, except beside narrow peaks and in dips. Those at the Fermi level are averaged over about 0.1 eV, so beside a steep edge they take in its tail.", "The rest of the states lies in shells that aren't named, such as most elements' outer s, or in no orbital, as between the atoms. Most metals' empty p shells aren't projected on, so their neighbours' counts and shares take in part of that weight.", "The d shell of La is wide enough to take in part of the neighbours' states, so its weight in the filled states and at the Fermi level can be too high.", "The f shell of La is empty in the free atom, so its count is mixed in from other states, and its weight in the filled states and at the Fermi level depends much on the projection."], "caution": "The crystal's structure or ground state is in some doubt; see the notes after the results.", "values": {"filled_shells": {"La 5d": {"electrons_per_atom": 1.9, "centre_eV": -2.85, "lower_mark_eV": -4.7, "upper_mark_eV": -0.8}, "La 4f": {"electrons_per_atom": 0.2, "centre_eV": -2.18, "lower_mark_eV": -4.0, "upper_mark_eV": -0.7}, "Pd 4d": {"electrons_per_atom": 9.4, "centre_eV": -2.67, "lower_mark_eV": -4.4, "upper_mark_eV": -0.9}, "Cu 3d": {"electrons_per_atom": 9.7, "centre_eV": -2.36, "lower_mark_eV": -3.8, "upper_mark_eV": -1.1}}, "states_at_the_fermi_level_per_eV_per_atom": 0.41, "mean_states_per_eV_per_atom_in_ranges_from_the_fermi_level": {"−1.5 to 0 eV": 1.27, "−0.3 to 0 eV": 0.48, "0 to 0.3 eV": 0.34, "0 to 1.5 eV": 0.35}, "shares_at_the_fermi_level_percent": {"Pd 4d": 56, "La 5d": 12, "Cu 3d": 4, "La 4f": 1, "the rest": 27}, "states_at_the_fermi_level_per_eV_per_atom_of_its_element": {"La 5d": 0.28, "La 4f": 0.032, "Pd 4d": 0.34, "Cu 3d": 0.11}}, "structure": {"cell": {"a": 5.47, "b": 8.789, "c": 4.437}, "sites": [["La", "2a", 0, 0, 0], ["Pd", "4f", 0.25, 0.25, 0.5], ["Pd", "4i", 0, 0.3395, 0], ["Cu", "2c", 0.5, 0, 0.5]], "relaxed_in": "r²SCAN", "starting_structure": "a guess, made by putting other elements into another crystal's structure, and relaxing or resizing it with learned potentials"}, "ground_state": {"method": "r²SCAN", "program": "our DFT code", "energy_above_hull_meV_per_atom": 0, "magnetic_order": "none"}, "notes_on_the_results": {"notes": ["Within 1.5 eV of the Fermi level the density of states, per eV and atom and averaged over about 0.1 eV, is highest (2.52) at the lower end of that range. Within 1.5 eV of the Fermi level it is lowest (0.26) at +0.95 eV.", "The remaining notes are on the crystal's structure and ground state.", "Learned potentials relaxed some other structures of this formula and put them higher, and DFT didn't calculate them, so one may still be lower."]}, "run_times": {"this_property": ["Our DFT code, r²SCAN single point with density of states (6 atoms, 8×8×8 k-mesh, 2,940-point k-mesh for the density of states): 23 s on 16 vCPUs (AMD EPYC)."]}}